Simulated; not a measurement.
{"material": "amorphous Si₈₆Ta₁₄ oxide", "family": "silicate, aluminate and oxynitride glasses", "design": {"Al": 0, "Mg": 0, "Sr": 0, "La": 0, "Y": 0, "Sc": 0, "Ta": 14, "Ti": 0, "nitrogen": 0}, "nominal_atomic_percent": {"Si": 28.01, "Ta": 4.56, "O": 67.43}, "method": "One small cell of this glass, which a learned potential quenched from the melt. r²SCAN in the DFT code relaxed the atoms without spin, in a cell whose volume the potential had set, and HSE06 was run on the result. A gap lies between a cell's highest filled and lowest empty levels at Γ, so tail and defect states count. The formation energy is from the elements' crystals and O₂ and N₂ molecules, with no correction. The quench is many orders of magnitude faster than any real melt's, and the glass has no hydrogen or pores, so a deposited film may be denser or lighter. This composition may crystallise or unmix when it is really melted.", "check_against_measurements": "None of these values has been checked against measurements.", "atoms_in_the_cell": {"O": 56, "Si": 23, "Ta": 4}, "shows_crystalline_order": false, "formation_energy_ev_per_atom": -2.915, "r2scan_gap_ev": 4.486, "hse06_gap_ev": 5.621, "relaxation": {"converged": true, "steps": 9, "energy_change_ev": -0.146, "largest_force_left_ev_per_angstrom": 0.04}, "structure_from_the_learned_potential": {"cubic_cell_side_angstrom": 10.877, "positions_angstrom": {"O": [[2.835, 8.947, 1.182], [6.107, 8.118, 8.994], [7.663, 6.182, 1.219], [0.662, 7.875, 2.139], [5.723, 1.892, 7.646], [2.36, 6.642, 5.435], [6.028, 4.494, 7.4], [8.804, 10.5, 1.387], [8.634, 8.903, 9.591], [1.632, 3.746, 9.631], [4.245, 0.26, 4.258], [3.362, 4.711, 0.371], [0.217, 5.007, 7.943], [0.891, 5.553, 3.536], [6.247, 9.655, 5.128], [7.328, 8.627, 2.187], [8.48, 3.876, 0.03], [4.866, 5.99, 9.565], [1.074, 1.895, 7.483], [3.451, 8.31, 9.524], [1.749, 8.027, 7.581], [1.949, 9.897, 3.442], [8.577, 5.282, 7.302], [0.546, 10.437, 1.247], [10.296, 1.148, 2.95], [1.904, 6.313, 9.634], [6.72, 6.85, 6.371], [7.561, 1.739, 9.696], [5.196, 7.418, 1.232], [8.8, 8.135, 4.841], [3.512, 3.568, 7.428], [7.621, 3.864, 2.561], [10.59, 6.187, 5.731], [0.553, 8.595, 9.761], [6.299, 0.163, 2.269], [10.389, 0.937, 5.591], [4.923, 3.389, 9.552], [6.818, 10.48, 8.345], [3.181, 9.151, 5.692], [8.269, 1.371, 7.15], [9.871, 2.486, 8.858], [2.927, 6.596, 2.287], [7.238, 4.653, 5.097], [6.309, 2.332, 4.335], [9.892, 1.666, 0.373], [9.924, 7.459, 7.934], [1.459, 4.192, 5.787], [6.395, 6.73, 3.514], [5.919, 4.456, 0.72], [4.265, 8.659, 3.344], [8.949, 2.808, 4.498], [0.928, 5.412, 0.956], [8.135, 0.347, 4.263], [6.614, 9.876, 10.871], [10.267, 10.231, 8.091], [4.216, 7.245, 7.289]], "Si": [[8.948, 2.477, 10.196], [7.472, 4.558, 1.115], [7.282, 10.052, 1.428], [7.513, 3.436, 4.108], [1.439, 9.317, 1.993], [4.675, 7.421, 8.855], [9.456, 1.278, 4.32], [7.066, 1.187, 8.227], [1.905, 5.011, 10.594], [10.125, 0.517, 1.479], [3.39, 9.754, 4.204], [10.031, 6.002, 7.238], [3.828, 7.896, 1.971], [10.067, 8.769, 8.843], [5.04, 3.342, 7.949], [7.141, 5.288, 6.568], [4.78, 4.676, 10.498], [1.901, 7.854, 9.195], [7.067, 9.319, 9.428], [1.107, 5.629, 5.129], [6.635, 7.177, 1.981], [2.9, 7.761, 6.469], [1.31, 6.367, 2.225]], "Ta": [[7.077, 7.947, 4.872], [10.165, 1.112, 7.465], [1.602, 3.656, 7.664], [6.195, 0.44, 4.12]]}}, "structure_relaxed_by_dft": {"cubic_cell_side_angstrom": 10.877, "positions_angstrom": {"O": [[2.835, 8.939, 1.193], [6.12, 8.118, 8.965], [7.676, 6.196, 1.215], [0.653, 7.866, 2.112], [5.739, 1.854, 7.67], [2.307, 6.774, 5.383], [6.045, 4.431, 7.339], [8.792, 10.467, 1.407], [8.649, 8.886, 9.629], [1.697, 3.768, 9.596], [4.219, 0.286, 4.202], [3.391, 4.771, 0.352], [0.184, 4.957, 7.946], [0.851, 5.573, 3.533], [6.246, 9.709, 5.125], [7.286, 8.612, 2.265], [8.497, 3.887, 0.019], [4.888, 5.994, 9.505], [1.036, 1.94, 7.414], [3.463, 8.318, 9.511], [1.736, 8.082, 7.584], [1.924, 9.881, 3.432], [8.571, 5.268, 7.319], [0.534, 10.415, 1.219], [10.334, 1.073, 2.994], [1.915, 6.321, 9.594], [6.696, 6.828, 6.379], [7.567, 1.734, 9.737], [5.19, 7.406, 1.243], [8.675, 8.12, 4.789], [3.533, 3.475, 7.399], [7.646, 3.868, 2.54], [10.573, 6.207, 5.748], [0.562, 8.583, 9.779], [6.289, 0.153, 2.269], [10.338, 0.871, 5.618], [4.955, 3.407, 9.532], [6.865, 10.47, 8.375], [3.185, 9.227, 5.694], [8.285, 1.368, 7.196], [9.902, 2.393, 8.928], [2.918, 6.601, 2.309], [7.331, 4.685, 5.067], [6.349, 2.354, 4.328], [9.849, 1.678, 0.472], [9.922, 7.437, 7.955], [1.532, 4.315, 5.821], [6.36, 6.689, 3.515], [5.936, 4.477, 0.703], [4.251, 8.667, 3.354], [8.985, 2.791, 4.482], [0.955, 5.409, 0.941], [8.111, 0.355, 4.229], [6.607, 9.821, 0.023], [10.268, 10.211, 8.128], [4.178, 7.288, 7.264]], "Si": [[8.958, 2.46, 10.239], [7.49, 4.571, 1.101], [7.273, 10.015, 1.464], [7.557, 3.444, 4.096], [1.433, 9.304, 1.978], [4.673, 7.437, 8.82], [9.444, 1.245, 4.324], [7.082, 1.182, 8.272], [1.933, 5.03, 10.574], [10.121, 0.482, 1.516], [3.369, 9.784, 4.186], [10.028, 5.978, 7.252], [3.825, 7.893, 1.984], [10.077, 8.743, 8.869], [5.048, 3.308, 7.932], [7.153, 5.284, 6.549], [4.802, 4.698, 10.473], [1.915, 7.874, 9.187], [7.082, 9.3, 9.451], [1.098, 5.706, 5.119], [6.625, 7.15, 2.001], [2.871, 7.838, 6.452], [1.309, 6.364, 2.216]], "Ta": [[6.968, 7.947, 4.871], [10.161, 1.084, 7.485], [1.627, 3.669, 7.645], [6.167, 0.464, 4.11]]}}, "run_times": ["a learned potential's quench at 7 K/ps in LAMMPS, 4 melts to a run, 4 runs (399 atoms): 4,587 to 4,644 s each on 4 vCPUs (Intel Xeon).", "a learned potential's quench of 6 small cells in LAMMPS (80 atoms): 225 s on 4 vCPUs (AMD EPYC).", "r²SCAN relaxation, 6 runs (79 to 83 atoms): 28 to 91 s each on 16 vCPUs (AMD EPYC, Intel Xeon).", "r²SCAN single point, 6 runs (79 to 83 atoms): 7 to 15 s each on 16 vCPUs (AMD EPYC, Intel Xeon).", "HSE06 single point, 6 runs (79 to 83 atoms): 14 to 25 s each on 16 vCPUs (AMD EPYC, Intel Xeon)."]}